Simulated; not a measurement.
{"formula": "Y4N2Te3", "space_group": "P2_1/c", "property": "Bader charges", "method": {"name": "r²SCAN+rVV10, with Bader's analysis of the density", "program": "our DFT code", "known_error": "In our tests on over 100 crystals, our DFT code's and VASP's mean charges of an element differed by 0.01 e in the median, and by about 0.3 e at most, in perchlorates, where our DFT code's match a calculation with all the electrons."}, "notes": ["A Bader charge is not an oxidation state: in a salt it's usually smaller, and in an alloy it also counts how the atoms share the space.", "Our own script averages the atoms' charges, and gives any maximum of the density on a bond between two like atoms of a non-metal or metalloid to those atoms.", "The values leave out spin–orbit coupling.", "The remaining notes are on the crystal's structure and ground state.", "The gap in r²SCAN+rVV10 is typically 20 to 30% too narrow, by our tests."], "values": {"mean_charges_e": {"Y": 1.94, "N": -1.86, "Te": -1.35}, "mean_basin_volumes_Å3": {"Y": 15.8, "N": 18.4, "Te": 44.2}}, "structure": {"cell": {"a": 7.21, "b": 11.697, "c": 13.016, "beta": 122.13}, "sites": [["Y", "4e", 0.0608, 0.1586, 0.3876], ["Y", "4e", 0.1348, 0.105, 0.1653], ["Y", "4e", 0.2263, 0.6389, 0.8595], ["Y", "4e", 0.2952, 0.0834, 0.814], ["N", "4e", 0.0195, 0.0122, 0.2698], ["N", "4e", 0.0853, 0.2392, 0.7457], ["Te", "4e", 0.2218, 0.6519, 0.6018], ["Te", "4e", 0.3539, 0.5182, 0.103], ["Te", "4e", 0.4445, 0.1632, 0.0716]], "relaxed_in": "r²SCAN+rVV10", "starting_structure": "a guess, made by putting other elements into another crystal's structure, and relaxing or resizing it with learned potentials"}, "ground_state": {"method": "r²SCAN+rVV10", "program": "our DFT code", "energy_above_hull_meV_per_atom": 1, "magnetic_order": "none"}, "run_times": {"this_property": ["Our DFT code, r²SCAN+rVV10 single point with Bader charges (36 atoms, 54 k-points): 51 s on 16 vCPUs (AMD EPYC)."]}}